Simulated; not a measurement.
{"material": "Pnma Ni₂Si(001) on Pnma Ca₂Si(001)", "family": "metals on semiconductors and insulators", "design": {"substrate": "Ca2Si", "film": "Ni2Si", "fit": 1}, "method": "One abrupt interface between two stoichiometric slabs in vacuum, at 0 K, with the film strained to the substrate. Indices are on the axes of each space group's standard setting. Each crystal was relaxed beforehand in r²SCAN+rVV10 in VASP. The learned potential PET-MAD ranked its faces and endings, and with D3 chose the arrangement, and but for magnetic metals and some other magnets set the film's thinning and inner displacements and each slab's far face, which DFT holds as they are. r²SCAN+rVV10 in our DFT code (PAW, 480 eV, dipole correction) relaxed up to 6 Å on each side of the interface, and the same atoms of each slab alone, for up to three pairs of endings. The values are those of the pair with the highest work of separation less the cost of its two cuts, which is the potential's less what the bare slabs gain in DFT. Band edges are those of the unstrained bulk crystals in HSE06, plus any spin–orbit shift from r²SCAN in VASP, lined up by the atoms' potentials in each slab's middle, and followed to the interface along any field there.", "check_against_measurements": {"summary": "The barriers were compared with published measurements on 249 pairs, whatever face was measured and with a pair's two barriers related by its measured gap, and were 0.45 eV off for electrons and 0.53 for holes (root mean square), with the largest misses on wide gaps. Their differences between two substrates under one metal beat predicting none, though for electrons only narrowly without the gaps of over 5 eV, but those between two metals on one substrate didn't: they were 0.44 eV off against 0.38, though 70% of those measured at 0.2 eV or more had the right sign. The works were compared with those of 62 pairs, mostly from liquid drops on ceramics or glass and then raised by 28% (the median by which the solid metals' calculated surface energies exceed their liquids' measured surface tensions), and were 0.76 J/m² too high on average, most of all on nitrides, SiC and diamond, and their differences were worse than predicting none (1.04 against 0.54 J/m²). The dipole is unchecked. Where two metals' barriers were calculated to differ by 0.65 eV or more, the measured difference was typically a third of that, so a ranking of metals is the calculation's, and may not hold in real contacts. The 25 electron barriers that were calculated at 0.6 eV or less, with 1.5 eV or more for holes, were 0.5 eV too low on average. About a fifth of the library was added after this comparison: most of its magnets, ordered alloys and semimetals, every crystal of over 24 atoms, and those with Pr, Nd or a noble gas. Eleven electron barriers with those metals, seven of them Cr's, were then 0.77 eV off, or 0.43 without Cr on BN, which was 2.2 eV too low. Three more were stopped unfinished.", "properties": {"electron barrier": {"bar": "missed, with an error in a change of substrate of 0.63 eV, against a bar of 0.40 and 1.31 for predicting no change", "least_change_taken_as_resolved": "0.65 eV"}, "hole barrier": {"bar": "missed, with an error in a change of substrate of 0.80 eV, against a bar of 0.40 and 1.71 for predicting no change", "least_change_taken_as_resolved": "0.8 eV"}}, "failed": {"a barrier's change between two metals on one substrate": "an error of 0.44 eV, against a bar of 0.40 and 0.38 for predicting no change", "work of separation": "an error in a change of 1.04 J/m², against a bar of 0.45 and 0.54 for predicting no change"}}, "known_limit": "Against measurements of liquid metals on crystals with a gap, this method's works of separation did worse than predicting no change. They are those of ideal, clean faces, and can be many times the measured ones, above all on diamond, SiC and nitrides.", "warnings": ["Nothing tests how far the two crystals would react in time, or whether this interface could be grown. Other faces, endings or oxygen contents can give very different values."], "caution": "Some of these results are doubtful; see the notes after them.", "substrate": {"formula": "Ca2Si", "space_group": "Pnma", "lattice_lengths_A": [7.59, 4.809, 8.998], "face": "(001)", "cells_in_the_ending": 1, "outer_planes_before_relaxing": "Ca, CaSi at 0.8 Å, CaSi at 2.4 Å", "on_the_relaxed_bare_face": "each element's outermost atom lies at a depth of 0.0 Å for Ca and 0.6 Å for Si", "hse06_gap_eV": 0.68, "r2scan_rvv10_gap_without_spin_orbit_coupling_eV": 0.5, "spin_orbit_coupling_included": false, "bare_ionisation_energy_eV": 2.78, "bare_electron_affinity_eV": 2.1}, "film": {"formula": "Ni2Si", "space_group": "Pnma", "lattice_lengths_A": [4.913, 3.698, 6.996], "face": "(001)", "cells_in_the_ending": 1, "outer_planes_before_relaxing": "Ni, Si at 0.6 Å, Ni at 1.0 Å, Ni at 1.9 Å", "on_the_relaxed_bare_face": "each element's outermost atom lies at a depth of 0.0 Å for Ni and 0.5 Å for Si", "note": "The lattice lengths are the unstrained crystal's, and the bare levels the strained film's.", "bare_work_function_eV": 4.68}, "fit": "2 cells of Ni₂Si(001) on 1 of Ca₂Si(001), with [100] along [010], in 36.5 Å² and 78 atoms; the film is strained by +2.6% and −2.1% in the plane and −0.1% along its normal", "values": {"electron_barrier_eV": 0.65, "hole_barrier_eV": 0.03, "work_of_separation_J_per_m2": 2.58, "shortest_distance_across_A": 2.34, "interface_dipole_eV": 1.93}, "standard_errors": {"electron_barrier_eV": 0.2, "hole_barrier_eV": 0.2, "interface_dipole_eV": 0.2}, "definitions": {"electron_barrier_eV": "The substrate's conduction edge less the Fermi level.", "hole_barrier_eV": "The Fermi level less the substrate's valence edge.", "work_of_separation_J_per_m2": "The energy to part the interface into two relaxed slabs, with the film still strained.", "shortest_distance_across_A": "The shortest distance between an atom of the substrate and one of the film.", "interface_dipole_eV": "How far joining raises the film's levels against the substrate's, from where a common vacuum level puts them.", "standard_errors": "Rough allowances for tied endings, a field in a slab, charge in r²SCAN's bands or a semimetal's gap on the k-mesh. They aren't statistical, and leave out the method's own error."}, "search": ["the learned potential PET-MAD, with D3's dispersion, relaxed 48 placings of 3 pairs of endings, and has a work of separation of 2.78 J/m² for this one", "Ca₂Si ends, before relaxing and in one cell of its face, in Ca, CaSi at 0.8 Å, CaSi at 2.4 Å", "Ni₂Si ends, before relaxing and in one cell of its face, in Ni, Si at 0.6 Å, Ni at 1.0 Å, Ni at 1.9 Å"], "other_endings": ["in the same DFT with Ni₂Si ending in Ni, Si at 0.4 Å, Ni at 1.0 Å, Ni at 1.6 Å, which ranks 0.39 J/m² behind: electron barrier 0.48 eV, hole barrier 0.20 eV, dipole +2.04 eV and work of separation 2.18 J/m², with a bare work function of 4.62 eV for Ni₂Si and Ni–Si nearest across (its joined cell's furthest atom, of Ni, moved 0.56 Å)", "in the same DFT with Ni₂Si ending in Si, Ni at 0.4 Å, Ni at 1.2 Å, Si at 1.6 Å, which ranks 0.39 J/m² behind: electron barrier 0.68 eV, hole barrier 0.00 eV, dipole +2.24 eV and work of separation 2.23 J/m², with a bare work function of 5.03 eV for Ni₂Si and Si–Si nearest across (its joined cell's furthest atom, of Ca, moved 0.42 Å; less sure, for charge in r²SCAN's own bands and a negative barrier)"], "bonding": "shortest distance across 2.34 Å (Ni–Si, the film's atom first); contacts within 1.17 times their covalent radii and 0.7 Å of both atoms' shortest: Ni–Si 8.2 per nm² at 2.34–2.62 Å, Si–Si 2.7 per nm² at 2.48 Å, Ni–Ca 21.9 per nm² at 2.70–3.23 Å, Si–Ca 8.2 per nm² at 2.97–3.00 Å", "structure": {"cell_A": [[4.809, 0.0, 0.0], [0.0, 7.59, 0.0], [0.0, 0.0, 50.4]], "symbols": "Ca Si Ca Ca Si Ca Ca Si Ca Ca Si Ca Ca Si Ca Ca Si Ca Ca Si Ca Ca Si Ca Ca Si Ca Ca Si Ca Ni Si Ni Ni Si Ni Ni Si Ni Ni Si Ni Ni Si Ni Ni Si Ni Ni Si Ni Ni Si Ni Ni Si Ni Ni Si Ni Ni Si Ni Ni Si Ni Ni Si Ni Ni Si Ni Ni Si Ni Ni Si Ni", "substrate_atoms": 30, "positions_from_the_learned_potential_A": [[3.61, 3.54, 7.63], [1.2, 1.94, 8.26], [1.19, 6.58, 8.27], [3.61, 1.07, 9.75], [3.6, 5.68, 9.9], [1.2, 3.68, 10.65], [1.21, 7.48, 11.92], [3.61, 1.92, 12.59], [3.61, 4.97, 12.85], [1.2, 2.62, 14.21], [1.2, 5.67, 14.47], [3.61, 0.15, 15.14], [3.61, 3.94, 16.42], [1.2, 1.87, 17.09], [1.2, 6.42, 17.35], [3.61, 1.17, 18.7], [3.61, 5.72, 18.96], [1.2, 3.65, 19.64], [1.2, 7.44, 20.92], [3.61, 1.92, 21.59], [3.61, 4.97, 21.85], [1.2, 2.62, 23.2], [1.2, 5.67, 23.46], [3.61, 0.13, 24.09], [3.62, 3.98, 25.35], [1.22, 1.73, 25.91], [1.19, 6.47, 26.79], [3.6, 1.23, 27.59], [3.56, 5.31, 28.25], [1.33, 3.38, 28.38], [1.35, 7.21, 42.77], [2.48, 5.31, 42.27], [4.79, 5.31, 41.88], [3.22, 7.21, 41.12], [0.64, 7.21, 40.67], [1.84, 5.31, 39.99], [4.24, 5.31, 39.44], [3.06, 7.21, 38.81], [0.78, 7.2, 38.4], [2.43, 5.32, 37.59], [0.15, 5.3, 37.2], [3.79, 7.2, 36.55], [1.38, 7.2, 35.95], [2.56, 5.3, 35.3], [0.03, 5.3, 34.91], [3.18, 7.19, 34.11], [0.66, 7.2, 33.72], [1.82, 5.3, 33.01], [4.22, 5.3, 32.5], [3.05, 7.2, 31.83], [0.83, 7.2, 31.41], [2.41, 5.29, 30.53], [0.15, 5.3, 30.29], [3.8, 7.14, 29.68], [1.35, 3.41, 42.77], [2.48, 1.51, 42.27], [4.79, 1.52, 41.88], [3.22, 3.41, 41.12], [0.64, 3.41, 40.67], [1.84, 1.52, 39.99], [4.24, 1.51, 39.44], [3.06, 3.41, 38.81], [0.78, 3.41, 38.4], [2.43, 1.52, 37.59], [0.15, 1.5, 37.2], [3.79, 3.41, 36.55], [1.38, 3.41, 35.95], [2.56, 1.5, 35.3], [0.03, 1.51, 34.93], [3.18, 3.4, 34.11], [0.66, 3.4, 33.72], [1.83, 1.5, 33.04], [4.23, 1.49, 32.55], [3.05, 3.39, 31.83], [0.82, 3.38, 31.41], [2.41, 1.5, 30.59], [0.07, 1.47, 30.29], [3.79, 3.41, 29.67]], "relaxed_positions_A": [[3.61, 3.54, 7.63], [1.2, 1.94, 8.26], [1.19, 6.58, 8.27], [3.61, 1.07, 9.75], [3.6, 5.68, 9.9], [1.2, 3.68, 10.65], [1.21, 7.48, 11.92], [3.61, 1.92, 12.59], [3.61, 4.97, 12.85], [1.2, 2.62, 14.21], [1.2, 5.67, 14.47], [3.61, 0.15, 15.14], [3.61, 3.94, 16.42], [1.2, 1.87, 17.09], [1.2, 6.42, 17.35], [3.61, 1.17, 18.7], [3.61, 5.72, 18.96], [1.2, 3.65, 19.64], [1.2, 7.44, 20.92], [3.61, 1.92, 21.59], [3.61, 4.97, 21.85], [1.2, 2.62, 23.2], [1.2, 5.67, 23.46], [3.6, 0.14, 24.09], [3.63, 3.97, 25.33], [1.2, 1.71, 25.91], [1.2, 6.48, 26.79], [3.59, 1.23, 27.61], [3.59, 5.31, 28.24], [1.32, 3.39, 28.35], [1.38, 7.2, 42.81], [2.51, 5.3, 42.31], [4.82, 5.3, 41.92], [3.25, 7.2, 41.16], [0.66, 7.2, 40.71], [1.86, 5.3, 40.03], [4.26, 5.3, 39.48], [3.08, 7.2, 38.85], [0.81, 7.2, 38.44], [2.45, 5.31, 37.63], [0.18, 5.29, 37.24], [3.81, 7.19, 36.59], [1.41, 7.2, 35.99], [2.59, 5.29, 35.34], [0.05, 5.29, 34.95], [3.18, 7.19, 34.15], [0.63, 7.19, 33.74], [1.82, 5.29, 33.07], [4.23, 5.29, 32.5], [3.02, 7.2, 31.87], [0.81, 7.2, 31.43], [2.41, 5.28, 30.58], [0.17, 5.31, 30.29], [3.77, 7.12, 29.7], [1.38, 3.41, 42.81], [2.51, 1.51, 42.31], [4.82, 1.51, 41.92], [3.25, 3.41, 41.16], [0.66, 3.41, 40.71], [1.86, 1.51, 40.03], [4.26, 1.51, 39.48], [3.08, 3.41, 38.85], [0.81, 3.4, 38.44], [2.45, 1.51, 37.63], [0.18, 1.5, 37.24], [3.81, 3.4, 36.59], [1.41, 3.4, 35.99], [2.59, 1.5, 35.34], [0.05, 1.5, 34.96], [3.18, 3.4, 34.14], [0.63, 3.4, 33.74], [1.83, 1.5, 33.1], [4.23, 1.5, 32.54], [3.03, 3.38, 31.86], [0.8, 3.38, 31.44], [2.41, 1.49, 30.61], [0.09, 1.47, 30.29], [3.77, 3.41, 29.69]], "largest_force_eV_per_A": 0.013}, "notes_on_the_results": {"warnings": ["The Fermi level has reached r²SCAN's own valence band, whose carriers hold it back, so the barriers are less sure. The edges are read just behind the relaxed atoms."]}, "run_times": ["structure search with the learned potential PET-MAD and D3 (78 atoms): 174 s on 16 vCPUs (AMD EPYC).", "r²SCAN+rVV10 potentials and edges of a bulk crystal in our DFT code (12 atoms): 7 s on 16 vCPUs (AMD EPYC).", "HSE06 band edges of a bulk crystal in our DFT code (12 atoms): 19 s on 16 vCPUs (Intel Xeon).", "r²SCAN+rVV10 relaxation of a slab in our DFT code, 7 runs (30 to 78 atoms): 55 to 231 s each on 16 vCPUs (AMD EPYC, Intel Xeon).", "r²SCAN+rVV10 single point of a slab in our DFT code, 7 runs (30 to 78 atoms): 44 to 269 s each on 16 vCPUs (AMD EPYC)."]}